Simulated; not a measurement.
{"property": "structure and energy of a dislocation's core", "host": "GaP", "host_structure": "zinc-blende", "dislocation": "Lomer edge dislocation", "burgers_vector": "1/2⟨110⟩, 3.86 Å long", "line": "⟨110⟩", "glide_plane": "{001}", "form": "5/7 ring (rings as seen along the line)", "series": "The Lomer edge dislocation by host and by form, and the dislocations of GaP.", "cell": "A periodic cell of 280 atoms, 7.7 Å long along the line, has two straight dislocations of opposite sign. Each lies 19 Å from the nearest other, and the cell was strained to cancel its mean stress, except along the line. The two cores are chemically unlike, and can carry opposite charges, which shifts each one's electrostatic potential.", "method": "Plane-wave PAW DFT, at 0 K, with no vibrations or spin–orbit coupling. Every run has a cutoff of 330 eV (the middle of its fade, and below the program's default for many elements) and Gaussian smearing of 0.01 eV. r²SCAN relaxed the structures, at its own lattice. The values in HSE06 and a dielectric-dependent r²SCAN hybrid (10.7% exact exchange, which is 1/ε∞ in r²SCAN) are single points on those. Each supercell's energy follows the DFT code's search for lower electronic states, magnetic ones included. Forces are under 0.005 eV/Å on a 1×1×2 k-mesh that is shifted by a quarter step. The final energies and bands are on Γ-centred meshes, of 1×1×6 in r²SCAN, and 1×1×4 in HSE06 and the dielectric-dependent r²SCAN hybrid.", "search": "Classical potentials, fitted to other crystals of this sort or to this one, relaxed 2848 starts from elasticity, some after heating. DFT relaxed 3 of their low or well-known forms. The learned potential PET-MAD then relaxed 320 random leaps from the lowest, and DFT relaxed 1 of its other forms. Only neutral, stoichiometric cells of this period were tried.", "definition": "Energies are for each Å of one dislocation, as the mean of the two. The excess is over the same atoms in the perfect crystal, and depends on this cell. The core's energy is that less the array's anisotropic elastic energy, such that a lone dipole of width d along x has 2 E_core + 2 K ln(d/b). So it depends on the choice of b as the core's radius. The excess volume is the cell's over the crystal's for the same atoms, at the crystal's length along the line. Forms are compared by the core's energy, with r²SCAN's elastic energies in every method.", "known_errors": "This kind of calculation missed its check against measurements. Only 4 of 11 HSE06 level depths were within a factor of 1.5 (median error 61%), and those of partials in CdTe, ZnSe and GaN, which charge each other in these cells, were 680–850% too deep. r²SCAN matched 9 of 11 imaged forms, no better than guessing, missing AlN's edge and GaN's mixed core. Two spacings in CdTe were 1% and 11% too wide. Energies and bond lengths are unchecked. For the lowest forms of 12 partials and Lomer dislocations, a cell with 1.8 times the atoms changed the core's energy by 0.005 eV/Å (2%) on average, and the array's HSE06 gap by 0.05 eV (5%). Split and metallic cores can change several times as much. In 19 random cases, twice as many leaps from another seed found a lower form twice, by up to 0.015 eV/Å (4%), and once missed the first search's, by 0.07 eV/Å (12%). In 58 tests of r²SCAN, PBEsol and RPBE on small cells, these settings gave forces within 0.5% of those at 600 eV with the default cores.", "doubts": ["Some of these results are doubtful; see the notes after them."], "excess_energy_eV_per_ang": {"r²SCAN": 1.192, "HSE06": 1.189, "dielectric-dependent r²SCAN hybrid": 1.227}, "in_r²SCAN": {"core_energy_eV_per_ang": 0.278, "elastic_energy_eV_per_ang": 0.914, "prefactor_K_eV_per_ang": 0.595, "excess_volume_ang3_per_ang": 2.8, "crystal": {"lattice_ang": {"a": 5.452}, "stiffness_GPa": {"C11": 142, "C12": 61, "C44": 73}}}, "forms": {"energy_over_r²SCAN's_lowest_form_eV_per_ang": {"5/7 ring (rings as seen along the line)": {"r²SCAN": 0.0, "HSE06": 0.0, "dielectric-dependent r²SCAN hybrid": 0.0}, "another bonding, which relaxed from the start '6/8 ring' (rings as seen along the line)": {"r²SCAN": 0.305, "HSE06": 0.324, "dielectric-dependent r²SCAN hybrid": 0.326}}, "caution": "Some of these results are doubtful; see the notes after them.", "notes_on_the_results": {"caution": ["The forms' two cores ended from 19 to 24 Å apart along x. The elastic term makes up for that only roughly: one 60° core of Si differed by 0.06 eV/Å (18%) between 17 and 21 Å."]}}, "Kohn_Sham_levels": {"about": "In eV above the perfect crystal's valence edge, as the potential at the atoms farthest from the cores places it, and at the mesh's k-points. Each lowest_empty_level includes any fall that r²SCAN finds on a mesh with 3×3 points across the line, which catches valleys away from Γ. They include the shifts from the array's strain. Where has_gap is false, bands overlap or are partly filled. bands has up to four filled and four empty ones that reach into the gap (in a magnetic cell each is one spin's), each as its lowest and highest level, its filling, and at its end nearest mid-gap its shares within 2.3 bonds of the P core and the Ga core (where an even spread gives 0.11).", "r²SCAN": {"crystal's_gap": 1.85, "highest_filled_level": 0.34, "lowest_empty_level": 1.14, "has_gap": true}, "HSE06": {"crystal's_gap": 2.23, "highest_filled_level": 0.37, "lowest_empty_level": 1.58, "has_gap": true, "bands": [[-0.05, 0.16, 1.0, 0.01, 0.41], [-0.05, 0.24, 1.0, 0.02, 0.47], [0.21, 0.29, 1.0, 0.02, 0.23], [0.21, 0.37, 1.0, 0.0, 0.63], [1.58, 2.09, 0.0, 0.61, 0.02], [1.8, 2.09, 0.0, 0.47, 0.01], [1.8, 2.38, 0.0, 0.67, 0.02], [1.86, 2.38, 0.0, 0.47, 0.01]]}, "dielectric-dependent r²SCAN hybrid": {"crystal's_gap": 2.35, "highest_filled_level": 0.36, "lowest_empty_level": 1.66, "has_gap": true}}, "structure_in_r²SCAN": {"about": "z is along the line, and y normal to {001}. The atoms nearest to a core are given as element, x, y and z in Å from its middle, and Löwdin charge in e (less the cell's mean). Atoms count as bonded within 1.2 times the crystal's bond, and like ones that share no unlike neighbour within 1.22 times their covalent radii's sum and 1.4 bonds (1.5 if both lack a neighbour). A core is named after the element of most of its oddly bonded atoms.", "cell_ang": [[19.14, -19.36, -1.93], [19.14, 19.36, 1.93], [0.0, 0.0, 7.71]], "P core": {"period_ang": 3.86, "in_7.71_ang_of_line": {"rings_of_3_4_5_or_7_atoms": {"5": 4, "7": 4}, "atoms_without_their_four_usual_neighbours": {"P bonded to 3 Ga and 1 P": 4}}, "shortest_and_longest_bonds_ang": {"Ga–P": [2.26, 2.55], "P–P": [2.24, 2.24]}, "least_and_greatest_bond_angle_deg": [94, 128], "least_and_greatest_Voronoi_volume_percent_over_the_crystal's": [-10.9, 18.0], "electron's_potential_energy_around_it_over_the_far_atoms'_eV": -0.2, "atoms": ["P -1.12 1.02 0.00 0.00", "P -1.12 1.02 3.86 0.00", "P 1.12 1.02 3.86 0.00", "P 1.12 1.02 0.00 0.00", "Ga -2.57 -0.85 0.00 0.12", "Ga -2.57 -0.85 3.86 0.12", "Ga 2.57 -0.85 0.00 0.12", "Ga 2.57 -0.85 3.86 0.12", "Ga -1.65 2.30 1.93 0.08", "Ga -1.65 2.30 5.78 0.08", "Ga 1.65 2.30 5.78 0.08", "Ga 1.65 2.30 1.93 0.08", "P -2.20 -2.20 1.93 -0.12", "P -2.20 -2.20 5.78 -0.12", "P 2.20 -2.20 5.78 -0.12", "P 2.20 -2.20 1.93 -0.12", "Ga 0.00 -3.50 1.93 0.13", "Ga 0.00 -3.50 5.78 0.13", "P 0.00 3.85 1.93 -0.10", "P 0.00 3.85 5.78 -0.10"]}, "Ga core": {"period_ang": 3.86, "in_7.71_ang_of_line": {"rings_of_3_4_5_or_7_atoms": {"5": 4, "7": 4}, "atoms_without_their_four_usual_neighbours": {"Ga bonded to 1 Ga and 3 P": 4}}, "shortest_and_longest_bonds_ang": {"Ga–P": [2.27, 2.62], "Ga–Ga": [2.42, 2.42]}, "least_and_greatest_bond_angle_deg": [99, 133], "least_and_greatest_Voronoi_volume_percent_over_the_crystal's": [-10.6, 24.3], "atoms": ["Ga 1.21 -1.75 3.85 -0.02", "Ga 1.21 -1.75 7.71 -0.02", "Ga -1.21 -1.75 3.85 -0.02", "Ga -1.21 -1.75 7.71 -0.02", "P 0.00 2.42 1.93 -0.13", "P 0.00 2.42 5.78 -0.13", "Ga 2.35 1.27 5.78 0.13", "Ga 2.35 1.27 1.93 0.13", "Ga -2.35 1.27 5.78 0.13", "Ga -2.35 1.27 1.93 0.13", "P 2.78 -0.04 7.71 -0.10", "P 2.78 -0.04 3.85 -0.10", "P -2.78 -0.04 7.71 -0.10", "P -2.78 -0.04 3.85 -0.10", "P 1.76 -2.99 5.78 -0.10", "P 1.76 -2.99 1.93 -0.10", "P -1.76 -2.99 5.78 -0.10", "P -1.76 -2.99 1.93 -0.10", "Ga 0.00 3.89 3.85 0.12", "Ga 0.00 3.89 7.71 0.12", "Ga 0.00 -4.44 1.93 0.09", "Ga 0.00 -4.44 5.78 0.09"]}}, "notes_on_the_results": {"doubts": ["So whatever happens over about 5 Å from a core may owe more to the cell than to a lone dislocation."]}, "run_times": ["r²SCAN relaxations of a clean dipole's atoms and cell, in the DFT code, 2 runs (280 atoms): 745 to 850 s each on 16 vCPUs (AMD EPYC).", "r²SCAN band edges of a clean dipole, in the DFT code, 2 runs (280 atoms): 69 to 100 s each on 16 vCPUs (AMD EPYC).", "r²SCAN band edges of a clean dipole, in the DFT code (280 atoms): 38 s on one H100.", "r²SCAN single point of a clean dipole, with a search for lower electronic states, in the DFT code (280 atoms): 26 s on one H200.", "HSE06 single point of a clean dipole, with a search for lower electronic states, in the DFT code (280 atoms): 44 s on one H200.", "dielectric-dependent r²SCAN hybrid single point of a clean dipole, with a search for lower electronic states, in the DFT code (280 atoms): 56 s on one H100.", "a search for other forms of the cores, with the learned potential PET-MAD, 2 runs (280 atoms): 344 to 512 s each on 16 vCPUs (AMD EPYC, Intel Xeon).", "r²SCAN single point of the perfect supercell, with a search for lower electronic states, in the DFT code (280 atoms): 17 s on one H200.", "HSE06 single point of the perfect supercell, with a search for lower electronic states, in the DFT code (280 atoms): 34 s on one H200.", "dielectric-dependent r²SCAN hybrid single point of the perfect supercell, with a search for lower electronic states, in the DFT code (280 atoms): 46 s on one H200."]}